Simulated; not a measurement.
{"series": "Adsorption of WCl5 on hydroxylated HfO₂", "what_changes": "its form and face", "about": "These values are gathered from the members' own records, and the series may have further members that aren't given here. A pair of members is compared in the methods that have both. The methods disagree on it if two put it in opposite orders, each by more than any stated margin, and it's otherwise too close to tell if one is within that margin. Signs are counted likewise. A percentage is null where the mean size is within the margin. Agreement between methods doesn't show that they're right.", "quantities": [{"quantity": "adsorption energy, in eV", "methods_and_checks": ["Plane-wave PAW DFT, with one adsorbate in a periodic slab's cell. A learned potential proposed the poses, r²SCAN+rVV10 relaxed the best, and the other functionals took its lowest structure, which they relaxed again on metals and left as it was elsewhere, so another form may be lower in them. Each value is for the lowest structure found in which the adsorbate stays whole, counted from the clean slab and the free adsorbate, and is negative for binding. A member that reacted in every start, or in effect in its lowest structure, is missing. Reactions weren't searched for and no barrier was calculated, so a member with no remark on a lower product may be only metastable too. Members can also differ in their cell, as each one's coverage shows, and unlike surfaces in their slab's thickness and in how fully they're ended."], "members": [{"member": "hydroxylated monoclinic HfO₂(-111), with 2.3 terminal OH and 2.3 bridging OH per nm²", "note": "0.8 per nm²; W bonded to the surface's O at 1.78 Å, hydrogen-bonded, with 1 O–H bond of the slab opened; the search also met a lower product of a reaction, at -3.62 eV in r²SCAN+rVV10; its class is unchecked against measurements", "r²SCAN+rVV10": -3.23, "rev-vdW-DF2": -2.7, "RPBE-D3": -2.67, "HSE06-D3": -3.59, "ωB97M-V": -3.4}, {"member": "hydroxylated monoclinic HfO₂(001), with 7.6 bridging OH per nm²", "note": "0.9 per nm²; W bonded to the surface's O at 1.82 Å, hydrogen-bonded, with 1 O–H bond of the slab opened; its class is unchecked against measurements", "r²SCAN+rVV10": -2.76, "rev-vdW-DF2": -2.3, "RPBE-D3": -2.18, "HSE06-D3": -3.04, "ωB97M-V": -2.98}, {"member": "amorphous HfO₂ with 6.7 OH per nm²", "note": "0.8 per nm²; W bonded to the surface's O at 1.79 Å, hydrogen-bonded, with 2 Hf–O and 1 O–H bonds of the slab opened, reaching below the outermost atoms; its class is unchecked against measurements", "r²SCAN+rVV10": -3.0, "rev-vdW-DF2": -2.54, "RPBE-D3": -2.41, "HSE06-D3": -3.2, "ωB97M-V": -3.11}], "agreement": {"margin": 0.05, "all methods": {"on_each_member's_sign": {"agree": 3, "disagree": 0}, "on_each_pair's_order": {"agree": 3, "disagree": 0}}, "rev-vdW-DF2 against r²SCAN+rVV10": {"on_each_member's_sign": {"agree": 3, "disagree": 0}, "on_each_pair's_order": {"agree": 3, "disagree": 0}, "mean_difference": 0.483, "mean_absolute_difference_as_percent_of_the_mean_size": 16.1, "mean_absolute_difference_in_changes_between_members_as_percent_of_their_mean_size": 14.9}, "RPBE-D3 against r²SCAN+rVV10": {"on_each_member's_sign": {"agree": 3, "disagree": 0}, "on_each_pair's_order": {"agree": 3, "disagree": 0}, "mean_difference": 0.577, "mean_absolute_difference_as_percent_of_the_mean_size": 19.2, "mean_absolute_difference_in_changes_between_members_as_percent_of_their_mean_size": 6.4}, "HSE06-D3 against r²SCAN+rVV10": {"on_each_member's_sign": {"agree": 3, "disagree": 0}, "on_each_pair's_order": {"agree": 3, "disagree": 0}, "mean_difference": -0.28, "mean_absolute_difference_as_percent_of_the_mean_size": 9.3, "mean_absolute_difference_in_changes_between_members_as_percent_of_their_mean_size": 34.0}, "ωB97M-V against r²SCAN+rVV10": {"on_each_member's_sign": {"agree": 3, "disagree": 0}, "on_each_pair's_order": {"agree": 3, "disagree": 0}, "mean_difference": -0.167, "mean_absolute_difference_as_percent_of_the_mean_size": 5.6, "mean_absolute_difference_in_changes_between_members_as_percent_of_their_mean_size": 23.4}}}]}